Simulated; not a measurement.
{"series": "Ordered monolayers: R = octadecyl; bare tetragonal SrTiO₃(001), TiO₂-ended; 4.95 molecules per nm²", "what_changes": "the head", "about": "These values are gathered from the members' own records, and the series may have further members that aren't given here. A pair of members is compared in the methods that have both. The methods disagree on it if two put it in opposite orders, each by more than any stated margin, and it's otherwise too close to tell if one is within that margin. Signs are counted likewise. A percentage is null where the mean size is within the margin. Agreement between methods doesn't show that they're right.", "quantities": [{"quantity": "the energy of the equation, per molecule, in eV", "methods_and_checks": ["Plane-wave PAW DFT in VASP 6.6.1, at 0 K with no vibrations. rev-vdW-DF2 relaxed the structures, and r²SCAN+rVV10, optB88-vdW and BEEF-vdW are single points on those. These calculations missed our marks against measured monolayers, as their changes of work function are off by 69 to 87%, mostly too negative, and their energies are unchecked. A second, harder search of 55 random layers found a packing over 0.1 eV lower for 3 of them, by up to 0.3 eV (16%). It moved their changes of work function, which depend strongly on the packing, by about 0.14 eV (12%) on average, and by up to 1.6 eV."], "members": [{"member": "R–COOH → RCOO* + H*", "rev-vdW-DF2": -3.2, "r²SCAN+rVV10": -3.44, "optB88-vdW": -3.95, "BEEF-vdW": -2.57}, {"member": "R–NH₂ → RNH₂*", "rev-vdW-DF2": -2.48, "r²SCAN+rVV10": -2.61, "optB88-vdW": -3.18, "BEEF-vdW": -1.86}, {"member": "R–OH → RO* + H*", "note": "Protons moved as it relaxed. In each cell the molecules have given 2 to the face, where by the equation they give 3. The values are of the relaxed structure.", "rev-vdW-DF2": -2.8, "r²SCAN+rVV10": -2.96, "optB88-vdW": -3.49, "BEEF-vdW": -2.26}, {"member": "R–PO(OH)₂ → RPO₃H* + H*", "rev-vdW-DF2": -3.84, "r²SCAN+rVV10": -4.15, "optB88-vdW": -4.63, "BEEF-vdW": -2.95}, {"member": "R–SH → RS* + H*", "note": "Protons moved as it relaxed. In each cell the molecules have given 2 to the face, where by the equation they give 3. The values are of the relaxed structure.", "rev-vdW-DF2": -2.54, "r²SCAN+rVV10": -2.7, "optB88-vdW": -3.24, "BEEF-vdW": -1.92}, {"member": "R–SO₃H → RSO₃* + H*", "rev-vdW-DF2": -3.52, "r²SCAN+rVV10": -3.82, "optB88-vdW": -4.31, "BEEF-vdW": -2.72}], "agreement": {"margin": 0.1, "all methods": {"on_each_member's_sign": {"agree": 6, "disagree": 0}, "on_each_pair's_order": {"agree": 14, "disagree": 0, "too_close_to_tell": 1}}, "r²SCAN+rVV10 against rev-vdW-DF2": {"on_each_member's_sign": {"agree": 6, "disagree": 0}, "on_each_pair's_order": {"agree": 14, "disagree": 0, "too_close_to_tell": 1}, "mean_difference": -0.217, "mean_absolute_difference_as_percent_of_the_mean_size": 7.1, "mean_absolute_difference_in_changes_between_members_as_percent_of_their_mean_size": 13.8}, "optB88-vdW against rev-vdW-DF2": {"on_each_member's_sign": {"agree": 6, "disagree": 0}, "on_each_pair's_order": {"agree": 14, "disagree": 0, "too_close_to_tell": 1}, "mean_difference": -0.737, "mean_absolute_difference_as_percent_of_the_mean_size": 24.0, "mean_absolute_difference_in_changes_between_members_as_percent_of_their_mean_size": 8.1}, "BEEF-vdW against rev-vdW-DF2": {"on_each_member's_sign": {"agree": 6, "disagree": 0}, "on_each_pair's_order": {"agree": 14, "disagree": 0, "too_close_to_tell": 1}, "mean_difference": 0.683, "mean_absolute_difference_as_percent_of_the_mean_size": 22.3, "mean_absolute_difference_in_changes_between_members_as_percent_of_their_mean_size": 22.7}}}, {"quantity": "the change of work function, in eV", "methods_and_checks": ["Plane-wave PAW DFT in VASP 6.6.1, at 0 K with no vibrations. rev-vdW-DF2 relaxed the structures, and r²SCAN+rVV10, optB88-vdW and BEEF-vdW are single points on those. These calculations missed our marks against measured monolayers, as their changes of work function are off by 69 to 87%, mostly too negative, and their energies are unchecked. A second, harder search of 55 random layers found a packing over 0.1 eV lower for 3 of them, by up to 0.3 eV (16%). It moved their changes of work function, which depend strongly on the packing, by about 0.14 eV (12%) on average, and by up to 1.6 eV."], "members": [{"member": "R–COOH → RCOO* + H*", "rev-vdW-DF2": -0.79, "r²SCAN+rVV10": -0.71, "optB88-vdW": -0.77, "BEEF-vdW": -0.68}, {"member": "R–NH₂ → RNH₂*", "rev-vdW-DF2": -2.68, "r²SCAN+rVV10": -2.67, "optB88-vdW": -2.68, "BEEF-vdW": -2.67}, {"member": "R–OH → RO* + H*", "note": "Protons moved as it relaxed. In each cell the molecules have given 2 to the face, where by the equation they give 3. The values are of the relaxed structure.", "rev-vdW-DF2": -0.92, "r²SCAN+rVV10": -0.82, "optB88-vdW": -0.91, "BEEF-vdW": -0.86}, {"member": "R–PO(OH)₂ → RPO₃H* + H*", "rev-vdW-DF2": -0.85, "r²SCAN+rVV10": -0.73, "optB88-vdW": -0.84, "BEEF-vdW": -0.75}, {"member": "R–SH → RS* + H*", "note": "Protons moved as it relaxed. In each cell the molecules have given 2 to the face, where by the equation they give 3. The values are of the relaxed structure.", "rev-vdW-DF2": -0.28, "r²SCAN+rVV10": -0.15, "optB88-vdW": -0.28, "BEEF-vdW": -0.22}, {"member": "R–SO₃H → RSO₃* + H*", "rev-vdW-DF2": -0.42, "r²SCAN+rVV10": -0.28, "optB88-vdW": -0.41, "BEEF-vdW": -0.31}], "agreement": {"margin": 0.3, "all methods": {"on_each_member's_sign": {"agree": 4, "disagree": 0, "too_close_to_tell": 2}, "on_each_pair's_order": {"agree": 11, "disagree": 0, "too_close_to_tell": 4}}, "r²SCAN+rVV10 against rev-vdW-DF2": {"on_each_member's_sign": {"agree": 4, "disagree": 0, "too_close_to_tell": 2}, "on_each_pair's_order": {"agree": 11, "disagree": 0, "too_close_to_tell": 4}, "mean_difference": 0.0967, "mean_absolute_difference_as_percent_of_the_mean_size": 9.8, "mean_absolute_difference_in_changes_between_members_as_percent_of_their_mean_size": 6.0}, "optB88-vdW against rev-vdW-DF2": {"on_each_member's_sign": {"agree": 5, "disagree": 0, "too_close_to_tell": 1}, "on_each_pair's_order": {"agree": 11, "disagree": 0, "too_close_to_tell": 4}, "mean_difference": 0.00833, "mean_absolute_difference_as_percent_of_the_mean_size": 0.8, "mean_absolute_difference_in_changes_between_members_as_percent_of_their_mean_size": 1.0}, "BEEF-vdW against rev-vdW-DF2": {"on_each_member's_sign": {"agree": 5, "disagree": 0, "too_close_to_tell": 1}, "on_each_pair's_order": {"agree": 11, "disagree": 0, "too_close_to_tell": 4}, "mean_difference": 0.075, "mean_absolute_difference_as_percent_of_the_mean_size": 7.6, "mean_absolute_difference_in_changes_between_members_as_percent_of_their_mean_size": 5.1}}}]}